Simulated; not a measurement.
{"material": "Pmn2₁ Ag₃PSe₄(010) on R-3m KLuS₂(0001)", "family": "junctions of semiconductors and insulators", "design": {"substrate": "KLuS2", "film": "Ag3PSe4", "fit": 1}, "method": "One abrupt interface between two stoichiometric slabs in vacuum, at 0 K, with the film strained to the substrate. Indices are on the axes of each space group's standard setting. Each crystal was relaxed beforehand in r²SCAN+rVV10 in VASP. The learned potential PET-MAD ranked its faces and endings, and with D3 chose the arrangement, and but for magnetic metals and some other magnets set the film's thinning and inner displacements and each slab's far face, which DFT holds as they are. r²SCAN+rVV10 in our DFT code (PAW, 480 eV, dipole correction) relaxed up to 6 Å on each side of the interface, and the same atoms of each slab alone, for up to three pairs of endings. The values are those of the pair with the highest work of separation less the cost of its two cuts, which is the potential's less what the bare slabs gain in DFT. Band edges are those of the unstrained bulk crystals in HSE06, plus any spin–orbit shift from r²SCAN in VASP, lined up by the atoms' potentials in each slab's middle, and followed to the interface along any field there.", "check_against_measurements": {"summary": "The valence offsets were compared with published measurements on 103 pairs, whatever face was measured, and the conduction offsets on 40, many of them derived from measured gaps. They were 0.91 and 0.93 eV off (root mean square). Half of the valence offsets were within 0.38 eV, but 19 missed by over 1 eV, and the worst by 3.9 eV. Sorted afterwards, those with a face that is said to be made neutral by a partly filled plane, or with a warning of a field, did no better than predicting no change, and those with a gap of over 6 eV were about 1.2 eV off. The work and the dipole are unchecked. About a fifth of the library was added after this comparison: most of its magnets, ordered alloys and semimetals, every crystal of over 24 atoms, and those with Pr, Nd or a noble gas.", "properties": {"valence offset": {"bar": "missed, with a mean error in a change of 0.92 eV, against a bar of 0.35 and 1.76 for predicting no change", "least_change_taken_as_resolved": "0.95 eV"}, "conduction offset": {"bar": "missed, with a mean error in a change of 0.70 eV, against a bar of 0.35 and 1.42 for predicting no change", "least_change_taken_as_resolved": "0.95 eV"}}}, "known_limit": "Where our DFT code holds a lanthanide's 4f shell in the core, it uses pslibrary's PAW files with an added f projector. That projector was set by agreement with VASP, so a repeat in VASP isn't wholly independent.", "warnings": ["The 4f electrons of Lu are held in the core, as for a trivalent atom, by pslibrary's PAW files with an added f projector that was set by agreement with VASP.", "Nothing tests how far the two crystals would react in time, or whether this interface could be grown. Other faces, endings or oxygen contents can give very different values."], "caution": "Some of these results are doubtful; see the notes after them.", "substrate": {"formula": "KLuS2", "space_group": "R-3m", "lattice_lengths_A": [3.928, 3.928, 21.756], "face": "(0001)", "cells_in_the_ending": 2, "outer_planes_before_relaxing": "K, S₂ at 2.2 Å", "on_the_relaxed_bare_face": "each element's outermost atom lies at a depth of 0.0 Å for K, 1.8 Å for S and 3.3 Å for Lu", "hse06_gap_eV": 3.28, "r2scan_rvv10_gap_without_spin_orbit_coupling_eV": 2.74, "spin_orbit_coupling_included": true, "bare_ionisation_energy_eV": 2.11, "bare_electron_affinity_eV": -1.18}, "film": {"formula": "Ag3PSe4", "space_group": "Pmn2_1", "lattice_lengths_A": [7.972, 7.166, 6.817], "face": "(010)", "cells_in_the_ending": 1, "outer_planes_before_relaxing": "Se₂, Ag₂ at 0.3 Å, PSe at 1.1 Å, Ag at 1.4 Å", "on_the_relaxed_bare_face": "each element's outermost atom lies at a depth of 0.0 Å for Se, 1.1 Å for Ag and 1.2 Å for P", "note": "The lattice lengths are the unstrained crystal's, and the bare levels the strained film's.", "hse06_gap_eV": 1.33, "r2scan_rvv10_gap_without_spin_orbit_coupling_eV": 0.7, "spin_orbit_coupling_included": true, "bare_ionisation_energy_eV": 5.77, "bare_electron_affinity_eV": 4.45}, "fit": "1 cell of Ag₃PSe₄(010) on 4 of KLuS₂(0001), with [001] along [1-100], in 53.5 Å² and 112 atoms; the film is strained by −0.2% and −1.5% in the plane and +1.0% along its normal", "values": {"valence_offset_eV": -1.25, "conduction_offset_eV": -3.2, "work_of_separation_J_per_m2": 0.36, "shortest_distance_across_A": 3.38, "interface_dipole_eV": 2.42, "alignment": "staggered (type II), with the lower conduction edge in Ag₃PSe₄ and the higher valence edge in KLuS₂"}, "standard_errors": {"valence_offset_eV": 0.2, "conduction_offset_eV": 0.2, "interface_dipole_eV": 0.2}, "definitions": {"valence_offset_eV": "The film's valence edge less the substrate's.", "conduction_offset_eV": "The film's conduction edge less the substrate's.", "work_of_separation_J_per_m2": "The energy to part the interface into two relaxed slabs, with the film still strained.", "shortest_distance_across_A": "The shortest distance between an atom of the substrate and one of the film.", "interface_dipole_eV": "How far joining raises the film's levels against the substrate's, from where a common vacuum level puts them.", "standard_errors": "Rough allowances for tied endings, a field in a slab, charge in r²SCAN's bands or a semimetal's gap on the k-mesh. They aren't statistical, and leave out the method's own error."}, "search": ["the learned potential PET-MAD, with D3's dispersion, relaxed 32 placings, and has a work of separation of 0.64 J/m² for this one", "KLuS₂(0001) is made neutral by a partly filled outer plane, and ends, before relaxing and in 2 cells of its face, in K, S₂ at 2.2 Å", "Ag₃PSe₄ ends, before relaxing and in one cell of its face, in Se₂, Ag₂ at 0.3 Å, PSe at 1.1 Å, Ag at 1.4 Å"], "other_endings": [], "bonding": "shortest distance across 3.38 Å (Se–K, the film's atom first); contacts within 1.17 times their covalent radii and 0.7 Å of both atoms' shortest: Se–K 7.5 per nm² at 3.38–3.49 Å, Ag–K 3.7 per nm² at 3.46 Å", "structure": {"cell_A": [[-5.892, -3.402, 0.0], [3.928, -6.804, 0.0], [0.0, 0.0, 64.0]], "symbols": "K S S Lu Lu S S K K S S Lu Lu S S K K S S Lu Lu S S K K S S Lu Lu S S K K S S Lu Lu S S K K S S Lu Lu S S K Se Se Ag Ag Se P Ag Se Se Ag P Se Ag Ag Se Se Se Se Ag Ag Se P Ag Se Se Ag P Se Ag Ag Se Se Se Se Ag Ag Se P Ag Se Se Ag P Se Ag Ag Se Se Se Se Ag Ag Se P Ag Se Se Ag P Se Ag Ag Se Se", "substrate_atoms": 48, "positions_from_the_learned_potential_A": [[-1.98, -3.42, 7.07], [-3.93, -4.54, 8.96], [0.0, -4.53, 8.95], [0.01, -2.26, 10.4], [-1.99, -5.68, 10.43], [-1.96, -3.4, 11.88], [1.95, -3.41, 11.88], [-0.0, -4.54, 14.01], [-3.93, -4.54, 14.01], [-1.96, -5.67, 16.18], [-0.0, -2.27, 16.18], [1.96, -3.4, 17.63], [-1.96, -3.4, 17.63], [-0.0, -4.54, 19.08], [-3.93, -4.54, 19.08], [-0.0, -2.27, 21.26], [-1.96, -5.67, 21.26], [-1.98, -3.41, 23.34], [-3.92, -6.8, 23.34], [-3.94, -4.55, 24.86], [0.01, -4.53, 24.83], [-0.01, -2.27, 26.23], [-1.95, -5.66, 26.26], [-1.94, -3.38, 28.28], [-0.02, -6.82, 7.07], [-1.97, -7.94, 8.96], [1.97, -7.94, 8.95], [1.98, -5.66, 10.4], [-0.02, -9.08, 10.43], [0.01, -6.8, 11.88], [3.92, -6.81, 11.88], [1.96, -7.94, 14.01], [-1.96, -7.94, 14.01], [-0.0, -9.07, 16.18], [1.96, -5.67, 16.18], [3.93, -6.8, 17.63], [-0.0, -6.8, 17.63], [1.96, -7.94, 19.08], [-1.96, -7.94, 19.08], [1.96, -5.67, 21.26], [-0.0, -9.07, 21.26], [-0.01, -6.81, 23.34], [-5.88, -3.4, 23.34], [-1.98, -7.95, 24.86], [-1.95, -1.13, 24.82], [1.96, -5.68, 26.23], [-3.92, -2.27, 26.27], [0.03, -6.79, 28.27], [0.37, -6.83, 56.92], [-1.78, -3.11, 56.93], [-1.76, -7.63, 55.79], [-3.55, -4.55, 55.79], [-0.16, -0.12, 55.85], [-2.1, -1.24, 55.76], [-0.57, -4.88, 55.35], [1.89, -3.48, 54.8], [-2.96, -1.74, 53.74], [-5.41, -3.15, 53.32], [-3.12, -6.37, 52.83], [-1.19, -5.26, 52.82], [1.11, -6.5, 52.12], [-1.12, -2.65, 52.13], [-2.81, -8.26, 51.71], [-4.6, -5.15, 51.72], [0.31, -6.85, 49.57], [-1.84, -3.15, 49.58], [-2.1, -7.75, 49.16], [-3.8, -4.81, 49.17], [-0.22, -0.16, 48.45], [-2.15, -1.27, 48.41], [-0.54, -4.85, 48.09], [1.88, -3.48, 47.62], [-3.02, -1.78, 46.43], [-5.44, -3.16, 45.96], [-3.13, -6.38, 45.64], [-1.2, -5.27, 45.61], [1.11, -6.5, 44.88], [-1.12, -2.65, 44.89], [-2.81, -8.26, 44.47], [-4.6, -5.15, 44.48], [0.31, -6.85, 42.33], [-1.84, -3.15, 42.34], [-2.1, -7.75, 41.92], [-3.8, -4.81, 41.93], [-0.22, -0.16, 41.21], [-2.15, -1.27, 41.17], [-0.54, -4.85, 40.85], [1.88, -3.48, 40.38], [-3.02, -1.78, 39.19], [-5.44, -3.16, 38.72], [-3.13, -6.38, 38.4], [-1.2, -5.27, 38.37], [1.11, -6.5, 37.64], [-1.12, -2.65, 37.65], [-2.81, -8.26, 37.23], [-4.6, -5.15, 37.24], [0.31, -6.85, 35.09], [-1.84, -3.15, 35.1], [-2.1, -7.75, 34.68], [-3.8, -4.81, 34.69], [-0.19, -0.14, 33.94], [-2.13, -1.26, 33.98], [-0.51, -4.85, 33.55], [1.95, -3.44, 33.01], [-2.95, -1.72, 31.95], [-5.37, -3.12, 31.41], [-3.07, -6.34, 30.98], [-1.13, -5.21, 30.99], [1.48, -6.04, 31.38], [-0.54, -2.52, 31.38], [-2.76, -8.21, 29.81], [-4.54, -5.13, 29.81]], "relaxed_positions_A": [[-1.98, -3.42, 7.07], [-3.93, -4.54, 8.96], [0.0, -4.53, 8.95], [0.01, -2.26, 10.4], [-1.99, -5.68, 10.43], [-1.96, -3.4, 11.88], [1.95, -3.41, 11.88], [0.0, -4.54, 14.01], [-3.93, -4.54, 14.01], [-1.96, -5.67, 16.18], [0.0, -2.27, 16.18], [1.96, -3.4, 17.63], [-1.96, -3.4, 17.63], [0.0, -4.54, 19.08], [-3.93, -4.54, 19.08], [0.0, -2.27, 21.26], [-1.96, -5.67, 21.26], [-1.96, -3.4, 23.44], [-3.92, -6.79, 23.44], [-3.93, -4.54, 24.91], [0.02, -4.52, 24.89], [0.01, -2.25, 26.32], [-1.96, -5.67, 26.33], [-1.95, -3.39, 28.27], [-0.02, -6.82, 7.07], [-1.97, -7.94, 8.96], [1.97, -7.94, 8.95], [1.98, -5.66, 10.4], [-0.02, -9.08, 10.43], [0.01, -6.8, 11.88], [3.92, -6.81, 11.88], [1.96, -7.94, 14.01], [-1.96, -7.94, 14.01], [0.0, -9.07, 16.18], [1.96, -5.67, 16.18], [3.93, -6.8, 17.63], [0.0, -6.8, 17.63], [1.96, -7.94, 19.08], [-1.96, -7.94, 19.08], [1.96, -5.67, 21.26], [0.0, -9.07, 21.26], [0.0, -6.8, 23.44], [-5.88, -3.39, 23.43], [-1.97, -7.94, 24.91], [-1.94, -1.12, 24.88], [1.98, -5.66, 26.32], [-3.93, -2.27, 26.33], [0.03, -6.8, 28.26], [0.35, -6.84, 56.89], [-1.81, -3.12, 56.9], [-1.78, -7.65, 55.76], [-3.57, -4.56, 55.76], [-0.19, -0.13, 55.82], [-2.12, -1.25, 55.73], [-0.59, -4.9, 55.32], [1.87, -3.49, 54.77], [-2.98, -1.75, 53.71], [-5.43, -3.16, 53.3], [-3.14, -6.38, 52.8], [-1.21, -5.27, 52.79], [1.09, -6.51, 52.09], [-1.14, -2.66, 52.1], [-2.83, -8.27, 51.68], [-4.62, -5.17, 51.69], [0.29, -6.86, 49.54], [-1.86, -3.16, 49.55], [-2.13, -7.76, 49.13], [-3.82, -4.82, 49.14], [-0.24, -0.17, 48.42], [-2.17, -1.28, 48.38], [-0.56, -4.86, 48.06], [1.86, -3.49, 47.59], [-3.04, -1.79, 46.4], [-5.47, -3.17, 45.93], [-3.15, -6.39, 45.61], [-1.22, -5.28, 45.58], [1.09, -6.51, 44.85], [-1.14, -2.66, 44.86], [-2.83, -8.27, 44.44], [-4.62, -5.17, 44.45], [0.29, -6.86, 42.3], [-1.86, -3.16, 42.31], [-2.13, -7.76, 41.89], [-3.82, -4.82, 41.9], [-0.24, -0.17, 41.18], [-2.17, -1.28, 41.14], [-0.56, -4.86, 40.82], [1.86, -3.49, 40.35], [-3.04, -1.79, 39.16], [-5.47, -3.17, 38.7], [-3.15, -6.39, 38.37], [-1.22, -5.28, 38.34], [1.09, -6.51, 37.61], [-1.14, -2.66, 37.62], [-2.83, -8.27, 37.2], [-4.62, -5.17, 37.21], [0.29, -6.86, 35.06], [-1.86, -3.16, 35.07], [-2.13, -7.76, 34.66], [-3.82, -4.82, 34.66], [-0.21, -0.15, 33.84], [-2.16, -1.27, 33.92], [-0.47, -4.82, 33.55], [1.94, -3.45, 33.02], [-3.0, -1.76, 31.92], [-5.41, -3.17, 31.23], [-3.09, -6.35, 30.95], [-1.14, -5.22, 31.01], [1.47, -6.07, 31.32], [-0.57, -2.53, 31.32], [-2.8, -8.21, 29.73], [-4.56, -5.19, 29.72]], "largest_force_eV_per_A": 0.049}, "notes_on_the_results": {"warnings": ["KLuS₂'s bare levels, and so the dipole, are those of its partly filled plane, and may be far from a real surface's. So may the line-up, where the crystals hardly bond.", "In r²SCAN's narrower gaps the two crystals' bands overlap, so charge that passes between them may make the offsets too small."]}, "run_times": ["structure search with the learned potential PET-MAD and D3 (112 atoms): 133 s on 16 vCPUs (AMD EPYC).", "r²SCAN+rVV10 potentials and edges of a bulk crystal in our DFT code (4 atoms): 3 s on 16 vCPUs (AMD EPYC).", "HSE06 band edges of a bulk crystal in our DFT code (4 atoms): 24 s on 16 vCPUs (AMD EPYC).", "r²SCAN+rVV10 potentials and edges of a bulk crystal in our DFT code (16 atoms): 12 s on 16 vCPUs (AMD EPYC).", "HSE06 band edges of a bulk crystal in our DFT code (16 atoms): 16 s on 16 vCPUs (AMD EPYC).", "r²SCAN+rVV10 relaxation of a slab in our DFT code, 2 runs (48 to 112 atoms): 121 to 4,088 s each on 16 vCPUs (AMD EPYC, Intel Xeon).", "r²SCAN+rVV10 single point of a slab in our DFT code, 2 runs (48 to 112 atoms): 78 to 2,400 s each on 16 vCPUs (AMD EPYC, Intel Xeon).", "r²SCAN+rVV10 relaxation of a slab in our DFT code (64 atoms): 157 s on 16 vCPUs (Intel Xeon).", "r²SCAN+rVV10 single point of a slab in our DFT code (64 atoms): 166 s on 16 vCPUs (Intel Xeon)."]}